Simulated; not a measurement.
{"series": "On metals with an adatom, a metal atom takes 2 tfac", "what_changes": "the surface", "about": "These values are gathered from the members' own records, and the series may have further members that aren't given here. A pair of members is compared in the methods that have both. The methods disagree on it if two put it in opposite orders, each by more than any stated margin, and it's otherwise too close to tell if one is within that margin. Signs are counted likewise. A percentage is null where the mean size is within the margin. Agreement between methods doesn't show that they're right.", "quantities": [{"quantity": "the energy to take up the last ligand from its acid, in eV", "methods_and_checks": ["A model of a step in thermal atomic layer etching. Materials and reagents are varied systematically, so this pair needn't be a known or workable etch. Each value is the energy of its equation's right side less the left, so a large positive one is a very unfavourable step. What isn't in square brackets is a gas. Each gas is the one written molecule, though some would condense or form dimers, as those of Al and Ga do strongly. Plane-wave PAW DFT, with no zero-point terms. Learned potentials proposed the structures, r²SCAN+rVV10 converged them, and any other method is a single point on those. RPBE has no dispersion term, so can put a state that dispersion binds, as it does a large adsorbed molecule, far too high. This sort of step hasn't been checked against measurements on surfaces."], "members": [{"member": "Co(0001) with an adatom", "note": "[Co with 1 tfac] + Htfac → [Co with 2 tfac] + 0.5 H₂. A ligand's carbon atoms bond to the terrace. The surface has reduced one tfac or more, by their Bader charges. tfac is trifluoroacetylacetonate. Its own record lists a doubt.", "r²SCAN+rVV10": -2.42, "rev-vdW-DF2": -1.85, "RPBE": 0.42}, {"member": "Cu(111) with an adatom", "note": "[Cu with 1 tfac] + Htfac → [Cu with 2 tfac] + 0.5 H₂. tfac is trifluoroacetylacetonate. Its own record lists a doubt.", "r²SCAN+rVV10": -0.79, "rev-vdW-DF2": -0.29, "RPBE": 1.32}, {"member": "Ni(111) with an adatom", "note": "[Ni with 1 tfac] + Htfac → [Ni with 2 tfac] + 0.5 H₂. A ligand's carbon atoms bond to the terrace. The surface has reduced one tfac or more, by their Bader charges. tfac is trifluoroacetylacetonate. Its own record lists a doubt.", "r²SCAN+rVV10": -2.47, "rev-vdW-DF2": -1.48, "RPBE": 1.04}], "agreement": {"margin": 0.03, "rev-vdW-DF2 against r²SCAN+rVV10": {"on_each_member's_sign": {"agree": 3, "disagree": 0}, "on_each_pair's_order": {"agree": 2, "disagree": 1}, "mean_difference": 0.687, "mean_absolute_difference_as_percent_of_the_mean_size": 36.3, "mean_absolute_difference_in_changes_between_members_as_percent_of_their_mean_size": 29.2}, "RPBE against r²SCAN+rVV10": {"on_each_member's_sign": {"agree": 0, "disagree": 3}, "on_each_pair's_order": {"agree": 2, "disagree": 1}, "mean_difference": 2.82, "mean_absolute_difference_as_percent_of_the_mean_size": 148.9, "mean_absolute_difference_in_changes_between_members_as_percent_of_their_mean_size": 83.3}}}, {"quantity": "the energy for the atom to leave with its ligands, in eV", "methods_and_checks": ["A model of a step in thermal atomic layer etching. Materials and reagents are varied systematically, so this pair needn't be a known or workable etch. Each value is the energy of its equation's right side less the left, so a large positive one is a very unfavourable step. What isn't in square brackets is a gas. Each gas is the one written molecule, though some would condense or form dimers, as those of Al and Ga do strongly. Plane-wave PAW DFT, with no zero-point terms. Learned potentials proposed the structures, r²SCAN+rVV10 converged them, and any other method is a single point on those. RPBE has no dispersion term, so can put a state that dispersion binds, as it does a large adsorbed molecule, far too high. This sort of step hasn't been checked against measurements on surfaces."], "members": [{"member": "Co(0001) with an adatom", "note": "[Co with 2 tfac] → [flat surface] + Co(tfac)₂. A ligand's carbon atoms bond to the terrace. The surface has reduced one tfac or more, by their Bader charges. In r²SCAN+rVV10 another spin of Co(tfac)₂ lies within 0.3 eV, which the other methods didn't calculate and may prefer. Its own record lists a doubt.", "r²SCAN+rVV10": 3.8, "rev-vdW-DF2": 2.98, "RPBE": -1.35}, {"member": "Cu(111) with an adatom", "note": "[Cu with 2 tfac] → [flat surface] + Cu(tfac)₂. Its own record lists a doubt.", "r²SCAN+rVV10": 2.01, "rev-vdW-DF2": 1.5, "RPBE": -0.88}, {"member": "Ni(111) with an adatom", "note": "[Ni with 2 tfac] → [flat surface] + Ni(tfac)₂. A ligand's carbon atoms bond to the terrace. The surface has reduced one tfac or more, by their Bader charges. In r²SCAN+rVV10 another spin of Ni(tfac)₂ lies within 0.3 eV, which the other methods didn't calculate and may prefer. Its own record lists a doubt.", "r²SCAN+rVV10": 3.6, "rev-vdW-DF2": 2.2, "RPBE": -1.87}], "agreement": {"margin": 0.03, "rev-vdW-DF2 against r²SCAN+rVV10": {"on_each_member's_sign": {"agree": 3, "disagree": 0}, "on_each_pair's_order": {"agree": 3, "disagree": 0}, "mean_difference": -0.91, "mean_absolute_difference_as_percent_of_the_mean_size": 29.0, "mean_absolute_difference_in_changes_between_members_as_percent_of_their_mean_size": 49.7}, "RPBE against r²SCAN+rVV10": {"on_each_member's_sign": {"agree": 0, "disagree": 3}, "on_each_pair's_order": {"agree": 1, "disagree": 2}, "mean_difference": -4.5, "mean_absolute_difference_as_percent_of_the_mean_size": 143.6, "mean_absolute_difference_in_changes_between_members_as_percent_of_their_mean_size": 144.1}}}, {"quantity": "the energy of the whole removal from this site, in eV", "methods_and_checks": ["A model of a step in thermal atomic layer etching. Materials and reagents are varied systematically, so this pair needn't be a known or workable etch. Each value is the energy of its equation's right side less the left, so a large positive one is a very unfavourable step. What isn't in square brackets is a gas. Each gas is the one written molecule, though some would condense or form dimers, as those of Al and Ga do strongly. Plane-wave PAW DFT, with no zero-point terms. Learned potentials proposed the structures, r²SCAN+rVV10 converged them, and any other method is a single point on those. RPBE has no dispersion term, so can put a state that dispersion binds, as it does a large adsorbed molecule, far too high. This sort of step hasn't been checked against measurements on surfaces."], "members": [{"member": "Co(0001) with an adatom", "note": "[surface] + 2 Htfac → [flat surface] + Co(tfac)₂ + H₂. In r²SCAN+rVV10 another spin of Co(tfac)₂ lies within 0.3 eV, which the other methods didn't calculate and may prefer. Its own record lists a doubt.", "r²SCAN+rVV10": -0.61, "rev-vdW-DF2": -0.01, "RPBE": -0.06}, {"member": "Cu(111) with an adatom", "note": "[surface] + 2 Htfac → [flat surface] + Cu(tfac)₂ + H₂. Its own record lists a doubt.", "r²SCAN+rVV10": 0.0, "rev-vdW-DF2": 0.38, "RPBE": 0.43}, {"member": "Ni(111) with an adatom", "note": "[surface] + 2 Htfac → [flat surface] + Ni(tfac)₂ + H₂. In r²SCAN+rVV10 another spin of Ni(tfac)₂ lies within 0.3 eV, which the other methods didn't calculate and may prefer. Its own record lists a doubt.", "r²SCAN+rVV10": -0.99, "rev-vdW-DF2": -0.64, "RPBE": -0.41}], "agreement": {"margin": 0.03, "rev-vdW-DF2 against r²SCAN+rVV10": {"on_each_member's_sign": {"agree": 1, "disagree": 0, "too_close_to_tell": 2}, "on_each_pair's_order": {"agree": 3, "disagree": 0}, "mean_difference": 0.443, "mean_absolute_difference_as_percent_of_the_mean_size": 83.1, "mean_absolute_difference_in_changes_between_members_as_percent_of_their_mean_size": 25.3}, "RPBE against r²SCAN+rVV10": {"on_each_member's_sign": {"agree": 2, "disagree": 0, "too_close_to_tell": 1}, "on_each_pair's_order": {"agree": 3, "disagree": 0}, "mean_difference": 0.52, "mean_absolute_difference_as_percent_of_the_mean_size": 97.5, "mean_absolute_difference_in_changes_between_members_as_percent_of_their_mean_size": 15.2}}}, {"quantity": "the energy of the whole removal from the bulk crystal, in eV", "methods_and_checks": ["A model of a step in thermal atomic layer etching. Materials and reagents are varied systematically, so this pair needn't be a known or workable etch. Each value is the energy of its equation's right side less the left, so a large positive one is a very unfavourable step. What isn't in square brackets is a gas. Each gas is the one written molecule, though some would condense or form dimers, as those of Al and Ga do strongly. Plane-wave PAW DFT, with no zero-point terms. Learned potentials proposed the structures, r²SCAN+rVV10 converged them, and any other method is a single point on those. RPBE has no dispersion term, so can put a state that dispersion binds, as it does a large adsorbed molecule, far too high. This sort of step hasn't been checked against measurements on surfaces."], "members": [{"member": "Co(0001) with an adatom", "note": "[Co's share of the crystal] + 2 Htfac → Co(tfac)₂ + H₂. In r²SCAN+rVV10 another spin of Co(tfac)₂ lies within 0.3 eV, which the other methods didn't calculate and may prefer. It doesn't depend on the face. Its own record lists a doubt.", "r²SCAN+rVV10": 0.25, "rev-vdW-DF2": 1.07, "RPBE": 0.78}, {"member": "Cu(111) with an adatom", "note": "[Cu's share of the crystal] + 2 Htfac → Cu(tfac)₂ + H₂. It doesn't depend on the face. Its own record lists a doubt.", "r²SCAN+rVV10": 0.96, "rev-vdW-DF2": 1.2, "RPBE": 1.14}, {"member": "Ni(111) with an adatom", "note": "[Ni's share of the crystal] + 2 Htfac → Ni(tfac)₂ + H₂. In r²SCAN+rVV10 another spin of Ni(tfac)₂ lies within 0.3 eV, which the other methods didn't calculate and may prefer. It doesn't depend on the face. Its own record lists a doubt.", "r²SCAN+rVV10": 0.31, "rev-vdW-DF2": 0.5, "RPBE": 0.59}], "agreement": {"margin": 0.03, "rev-vdW-DF2 against r²SCAN+rVV10": {"on_each_member's_sign": {"agree": 3, "disagree": 0}, "on_each_pair's_order": {"agree": 2, "disagree": 1}, "mean_difference": 0.417, "mean_absolute_difference_as_percent_of_the_mean_size": 82.2, "mean_absolute_difference_in_changes_between_members_as_percent_of_their_mean_size": 88.7}, "RPBE against r²SCAN+rVV10": {"on_each_member's_sign": {"agree": 3, "disagree": 0}, "on_each_pair's_order": {"agree": 2, "disagree": 1}, "mean_difference": 0.33, "mean_absolute_difference_as_percent_of_the_mean_size": 65.1, "mean_absolute_difference_in_changes_between_members_as_percent_of_their_mean_size": 49.3}}}]}